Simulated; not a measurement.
{"series": "Interstitial O at the dislocations of Al", "what_changes": "the dislocation", "about": "These values are gathered from the members' own records, and the series may have further members that aren't given here. A pair of members is compared in the methods that have both. The methods disagree on it if two put it in opposite orders, each by more than any stated margin, and it's otherwise too close to tell if one is within that margin. Signs are counted likewise. A percentage is null where the mean size is within the margin. Agreement between methods doesn't show that they're right.", "quantities": [{"quantity": "the binding energy at the best place found, in eV (positive for attraction)", "methods_and_checks": ["Plane-wave PAW DFT, on periodic arrays of dislocations 1 to 4 nm apart. PBEsol relaxed the structures, or RPBE those of Fe, Co and Ni, and the other methods are single points. This kind of calculation narrowly missed its check against measurements. r²SCAN gave 9 of 13 bindings within a factor of 1.5 (median error 18%), while H in Al, N in Fe, O in Ta and Ag in Al were 36 to 70% too weak. Differences between like cases had 13 of 16 signs right, but a median error of 53%, where 50% was allowed. That covers only the hosts Al, Fe, Ni, Cu, Ag, Ta and W."], "members": [{"member": "1/2⟨110⟩ 60° dislocation", "PBEsol": 0.14, "r²SCAN": 0.21, "RPBE": 0.15}, {"member": "1/2⟨110⟩ edge dislocation", "PBEsol": 0.17, "RPBE": 0.18}]}]}